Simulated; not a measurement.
{"material": "Fm-3m Ba₂MgWO₆(111) on Pnma K₂SO₄(100)", "family": "junctions of semiconductors and insulators", "design": {"substrate": "K2SO4", "film": "Ba2MgWO6", "fit": 1}, "method": "One abrupt interface between two stoichiometric slabs in vacuum, at 0 K, with the film strained to the substrate. Indices are on the axes of each space group's standard setting. Each crystal was relaxed beforehand in r²SCAN+rVV10 in VASP. The learned potential PET-MAD ranked its faces and endings, and with D3 chose the arrangement, and but for magnetic metals and some other magnets set the film's thinning and inner displacements and each slab's far face, which DFT holds as they are. r²SCAN+rVV10 in our DFT code (PAW, 480 eV, dipole correction) relaxed up to 6 Å on each side of the interface, and the same atoms of each slab alone, for up to three pairs of endings. The values are those of the pair with the highest work of separation less the cost of its two cuts, which is the potential's less what the bare slabs gain in DFT. Band edges are those of the unstrained bulk crystals in HSE06, plus any spin–orbit shift from r²SCAN in VASP, lined up by the atoms' potentials in each slab's middle, and followed to the interface along any field there.", "check_against_measurements": {"summary": "The valence offsets were compared with published measurements on 103 pairs, whatever face was measured, and the conduction offsets on 40, many of them derived from measured gaps. They were 0.91 and 0.93 eV off (root mean square). Half of the valence offsets were within 0.38 eV, but 19 missed by over 1 eV, and the worst by 3.9 eV. Sorted afterwards, those with a face that is said to be made neutral by a partly filled plane, or with a warning of a field, did no better than predicting no change, and those with a gap of over 6 eV were about 1.2 eV off. The work and the dipole are unchecked. About a fifth of the library was added after this comparison: most of its magnets, ordered alloys and semimetals, every crystal of over 24 atoms, and those with Pr, Nd or a noble gas.", "properties": {"valence offset": {"bar": "missed, with a mean error in a change of 0.92 eV, against a bar of 0.35 and 1.76 for predicting no change", "least_change_taken_as_resolved": "0.95 eV"}, "conduction offset": {"bar": "missed, with a mean error in a change of 0.70 eV, against a bar of 0.35 and 1.42 for predicting no change", "least_change_taken_as_resolved": "0.95 eV"}}}, "known_limit": "Our DFT code often warns that a k-mesh, which is shifted off Γ, lacks the crystal's symmetry. For 107 bulk crystals with that warning, the HSE06 gaps were within 0.1 eV of VASP's. Its effect on the slabs is untested.", "warnings": ["Only those faces of K₂SO₄ that have small cells were tried, so it may have one of lower energy.", "Nothing tests how far the two crystals would react in time, or whether this interface could be grown. Other faces, endings or oxygen contents can give very different values."], "caution": "Some of these results are doubtful; see the notes after them.", "substrate": {"formula": "K2SO4", "space_group": "Pnma", "lattice_lengths_A": [7.375, 5.676, 9.922], "face": "(100)", "cells_in_the_ending": 1, "outer_planes_before_relaxing": "KO, KO₃ at 1.3 Å, S₂ at 1.8 Å, KO₃ at 2.2 Å (the cut goes through a plane of K₂O, and leaves it partly filled, with KO)", "on_the_relaxed_bare_face": "each element's outermost atom lies at a depth of 0.0 Å for K, 0.0 Å for O and 1.4 Å for S", "hse06_gap_eV": 7.58, "r2scan_rvv10_gap_without_spin_orbit_coupling_eV": 6.41, "spin_orbit_coupling_included": false, "bare_ionisation_energy_eV": 6.59, "bare_electron_affinity_eV": -1.0}, "film": {"formula": "Ba2MgWO6", "space_group": "Fm-3m", "lattice_lengths_A": [8.076, 8.076, 8.076], "face": "(111)", "cells_in_the_ending": 2, "outer_planes_before_relaxing": "Mg, Ba₂O₆ at 1.2 Å, W₂ at 2.3 Å", "on_the_relaxed_bare_face": "each element's outermost atom lies at a depth of 0.0 Å for Mg, 0.6 Å for O, 0.7 Å for Ba and 1.8 Å for W", "note": "The lattice lengths are the unstrained crystal's, and the bare levels the strained film's.", "hse06_gap_eV": 4.29, "r2scan_rvv10_gap_without_spin_orbit_coupling_eV": 3.31, "spin_orbit_coupling_included": true, "bare_ionisation_energy_eV": 5.0, "bare_electron_affinity_eV": 0.71}, "fit": "2 cells of Ba₂MgWO₆(111) on 1 of K₂SO₄(100), with [1-10] along [010], in 56.3 Å² and 150 atoms; the film is strained by +0.3% and −0.6% in the plane and +0.2% along its normal", "values": {"valence_offset_eV": 1.83, "conduction_offset_eV": -1.46, "work_of_separation_J_per_m2": 1.13, "shortest_distance_across_A": 2.46, "interface_dipole_eV": 0.24, "alignment": "straddling (type I), with the lower conduction edge in Ba₂MgWO₆ and the higher valence edge in Ba₂MgWO₆"}, "standard_errors": {}, "definitions": {"valence_offset_eV": "The film's valence edge less the substrate's.", "conduction_offset_eV": "The film's conduction edge less the substrate's.", "work_of_separation_J_per_m2": "The energy to part the interface into two relaxed slabs, with the film still strained.", "shortest_distance_across_A": "The shortest distance between an atom of the substrate and one of the film.", "interface_dipole_eV": "How far joining raises the film's levels against the substrate's, from where a common vacuum level puts them."}, "search": ["the learned potential PET-MAD, with D3's dispersion, relaxed 32 placings of 2 pairs of endings, and has a work of separation of 1.25 J/m² for this one", "K₂SO₄ ends, before relaxing and in one cell of its face, in KO, KO₃ at 1.3 Å, S₂ at 1.8 Å, KO₃ at 2.2 Å (the cut goes through a plane of K₂O, and leaves it partly filled, with KO)", "Ba₂MgWO₆(111) is made neutral by a partly filled outer plane, and ends, before relaxing and in 2 cells of its face, in Mg, Ba₂O₆ at 1.2 Å, W₂ at 2.3 Å"], "other_endings": ["in the same DFT with K₂SO₄ ending in K, O at 0.3 Å, KO₃ at 1.5 Å, S₂ at 1.9 Å (the cut goes through a plane of K₂O, and leaves it partly filled, with K), which ranks 0.14 J/m² behind: valence offset +1.51 eV, conduction offset −1.78 eV, dipole +0.28 eV and work of separation 0.95 J/m², with a bare ionisation energy of 6.23 eV for K₂SO₄ and Mg–O nearest across (its joined cell's furthest atom, of K, moved 0.63 Å)"], "bonding": "shortest distance across 2.46 Å (O–K, the film's atom first); contacts within 1.17 times their covalent radii and 0.7 Å of both atoms' shortest: O–K 10.7 per nm² at 2.46–2.85 Å, Ba–O 5.3 per nm² at 2.62–3.28 Å, Ba–S 1.8 per nm² at 3.39 Å", "structure": {"cell_A": [[5.676, 0.0, 0.0], [0.0, 9.922, 0.0], [0.0, 0.0, 50.4]], "symbols": "K O K O O O S S O O O K O K K O K O O O S S O O O K O K K O K O O O S S O O O K O K K O K O O O S S O O O K O K K O K O O O S S O O O K O K Mg Ba Ba O O O O O O W W O O O O O O Ba Ba Mg Mg Ba Ba O O O O O O W W O O O O O O Ba Ba Mg Mg Ba Ba O O O O O O W W O O O O O O Ba Ba Mg Mg Ba Ba O O O O O O W W O O O O O O Ba Ba Mg", "substrate_atoms": 70, "positions_from_the_learned_potential_A": [[1.42, 6.91, 6.89], [4.25, 6.53, 6.91], [4.25, 9.18, 7.94], [0.21, 1.42, 8.1], [2.63, 1.41, 8.11], [1.41, 9.23, 8.07], [4.25, 5.83, 8.23], [1.41, 0.72, 8.58], [4.25, 4.37, 8.09], [5.48, 6.26, 8.97], [3.04, 6.26, 8.98], [1.42, 3.89, 9.0], [1.41, 0.7, 10.07], [4.26, 2.0, 10.15], [1.42, 7.9, 10.43], [4.26, 9.08, 10.55], [4.26, 5.89, 11.57], [0.21, 3.49, 11.75], [2.63, 3.48, 11.75], [1.42, 5.57, 11.8], [4.26, 9.13, 12.03], [1.42, 4.17, 12.28], [4.26, 0.61, 12.52], [5.47, 8.44, 12.55], [3.05, 8.44, 12.55], [1.42, 0.9, 12.75], [1.42, 4.13, 13.75], [4.26, 2.96, 13.91], [1.42, 6.96, 14.09], [4.26, 5.79, 14.24], [4.26, 9.03, 15.25], [0.21, 1.48, 15.45], [2.63, 1.48, 15.45], [1.42, 9.32, 15.48], [4.26, 5.76, 15.72], [1.42, 0.79, 15.97], [4.26, 4.35, 16.21], [5.47, 6.44, 16.24], [3.05, 6.44, 16.24], [1.42, 4.07, 16.43], [1.42, 0.83, 17.44], [4.26, 2.0, 17.6], [1.42, 7.92, 17.78], [4.26, 9.09, 17.93], [4.26, 5.86, 18.94], [0.21, 3.48, 19.14], [2.63, 3.48, 19.14], [1.42, 5.57, 19.16], [4.26, 9.14, 19.41], [1.42, 4.17, 19.66], [4.26, 0.62, 19.86], [5.47, 8.45, 19.94], [3.05, 8.45, 19.94], [1.42, 0.91, 19.96], [1.42, 4.14, 21.15], [4.26, 2.9, 21.27], [1.42, 6.96, 21.51], [4.25, 6.07, 21.84], [4.25, 8.81, 22.67], [0.21, 0.87, 22.38], [2.64, 0.89, 22.38], [1.43, 9.18, 23.72], [4.26, 5.85, 23.3], [1.42, 0.65, 23.19], [4.25, 4.41, 23.62], [5.48, 6.48, 23.89], [3.04, 6.48, 23.89], [1.42, 4.17, 24.18], [1.41, 1.62, 24.3], [4.26, 2.06, 24.7], [4.28, 5.61, 43.51], [4.28, 2.13, 42.86], [1.44, 7.41, 42.74], [5.63, 9.68, 42.73], [2.92, 9.68, 42.73], [4.27, 7.34, 42.89], [2.78, 4.71, 42.94], [0.11, 4.71, 42.94], [1.44, 2.38, 42.78], [4.28, 8.95, 41.72], [1.44, 3.89, 41.77], [2.92, 8.07, 40.58], [5.63, 8.07, 40.58], [4.27, 0.57, 40.56], [0.05, 3.18, 40.64], [2.82, 3.18, 40.64], [1.43, 5.54, 40.66], [4.27, 5.62, 40.42], [1.44, 0.63, 40.58], [4.27, 2.29, 39.37], [1.44, 7.25, 39.38], [4.27, 8.91, 38.2], [1.44, 3.95, 38.2], [5.62, 6.38, 38.15], [2.92, 6.4, 38.15], [4.28, 4.02, 38.15], [2.78, 1.42, 38.15], [0.08, 1.44, 38.15], [1.44, 8.99, 38.15], [4.27, 5.6, 37.03], [1.44, 0.64, 37.03], [2.92, 4.81, 35.91], [5.63, 4.81, 35.91], [4.26, 7.18, 35.91], [0.08, 9.78, 35.91], [2.79, 9.77, 35.91], [1.43, 2.22, 35.91], [4.27, 2.29, 35.86], [1.43, 7.26, 35.86], [4.27, 8.91, 34.69], [1.44, 3.95, 34.69], [4.27, 5.6, 33.52], [1.44, 0.64, 33.52], [5.62, 3.08, 33.48], [2.92, 3.09, 33.47], [4.28, 0.72, 33.47], [2.78, 8.04, 33.48], [0.08, 8.05, 33.47], [1.44, 5.68, 33.47], [4.27, 2.29, 32.36], [1.44, 7.25, 32.36], [2.92, 1.51, 31.24], [5.63, 1.5, 31.24], [4.26, 3.87, 31.24], [0.08, 6.47, 31.24], [2.79, 6.46, 31.24], [1.43, 8.83, 31.24], [4.27, 8.91, 31.19], [1.43, 3.95, 31.19], [4.27, 5.6, 30.01], [1.43, 0.63, 30.03], [4.27, 2.3, 28.79], [1.44, 7.24, 28.88], [5.63, 9.67, 28.82], [2.92, 9.67, 28.82], [4.27, 7.3, 28.79], [2.79, 4.77, 28.8], [0.08, 4.77, 28.8], [1.43, 2.39, 28.79], [4.27, 8.89, 27.65], [1.43, 3.96, 27.64], [2.89, 8.11, 26.56], [5.66, 8.11, 26.56], [4.27, 0.52, 26.64], [0.09, 3.24, 26.58], [2.77, 3.23, 26.58], [1.43, 5.59, 26.51], [4.27, 5.57, 26.63], [1.44, 0.64, 26.71], [1.44, 7.31, 25.51]], "relaxed_positions_A": [[1.42, 6.91, 6.89], [4.25, 6.53, 6.91], [4.25, 9.18, 7.94], [0.21, 1.42, 8.1], [2.63, 1.41, 8.11], [1.41, 9.23, 8.07], [4.25, 5.83, 8.23], [1.41, 0.72, 8.58], [4.25, 4.37, 8.09], [5.48, 6.26, 8.97], [3.04, 6.26, 8.98], [1.42, 3.89, 9.0], [1.41, 0.7, 10.07], [4.26, 2.0, 10.15], [1.42, 7.9, 10.43], [4.26, 9.08, 10.55], [4.26, 5.89, 11.57], [0.21, 3.49, 11.75], [2.63, 3.48, 11.75], [1.42, 5.57, 11.8], [4.26, 9.13, 12.03], [1.42, 4.17, 12.28], [4.26, 0.61, 12.52], [5.47, 8.44, 12.55], [3.05, 8.44, 12.55], [1.42, 0.9, 12.75], [1.42, 4.13, 13.75], [4.26, 2.96, 13.91], [1.42, 6.96, 14.09], [4.26, 5.79, 14.24], [4.26, 9.03, 15.25], [0.21, 1.48, 15.45], [2.63, 1.48, 15.45], [1.42, 9.32, 15.48], [4.26, 5.76, 15.72], [1.42, 0.79, 15.97], [4.26, 4.35, 16.21], [5.47, 6.44, 16.24], [3.05, 6.44, 16.24], [1.42, 4.07, 16.43], [1.42, 0.83, 17.44], [4.26, 2.0, 17.6], [1.42, 7.92, 17.78], [4.26, 9.09, 17.93], [4.26, 5.86, 18.94], [0.21, 3.48, 19.14], [2.63, 3.48, 19.14], [1.42, 5.57, 19.16], [4.26, 9.14, 19.41], [1.42, 4.17, 19.66], [4.26, 0.63, 19.85], [5.47, 8.45, 19.94], [3.05, 8.45, 19.94], [1.42, 0.9, 19.97], [1.42, 4.13, 21.14], [4.26, 2.88, 21.3], [1.42, 6.98, 21.54], [4.25, 6.07, 21.81], [4.26, 8.83, 22.85], [0.21, 0.88, 22.37], [2.64, 0.88, 22.37], [1.43, 9.18, 23.71], [4.25, 5.84, 23.27], [1.42, 0.66, 23.18], [4.25, 4.4, 23.59], [5.47, 6.47, 23.87], [3.04, 6.47, 23.87], [1.42, 4.17, 24.24], [1.42, 1.63, 24.29], [4.27, 2.09, 24.74], [4.28, 5.61, 43.52], [4.28, 2.14, 42.88], [1.44, 7.41, 42.75], [5.63, 9.68, 42.74], [2.92, 9.68, 42.74], [4.27, 7.35, 42.9], [2.78, 4.72, 42.95], [0.11, 4.72, 42.96], [1.44, 2.38, 42.8], [4.27, 8.95, 41.74], [1.44, 3.9, 41.78], [2.92, 8.07, 40.59], [5.63, 8.07, 40.59], [4.27, 0.57, 40.57], [0.05, 3.19, 40.65], [2.82, 3.19, 40.65], [1.43, 5.54, 40.67], [4.27, 5.62, 40.43], [1.44, 0.63, 40.59], [4.27, 2.29, 39.38], [1.44, 7.26, 39.4], [4.27, 8.91, 38.21], [1.44, 3.95, 38.21], [5.62, 6.39, 38.16], [2.92, 6.4, 38.16], [4.28, 4.03, 38.16], [2.78, 1.43, 38.16], [0.08, 1.44, 38.16], [1.44, 8.99, 38.16], [4.27, 5.6, 37.04], [1.43, 0.64, 37.04], [2.92, 4.82, 35.92], [5.63, 4.81, 35.92], [4.26, 7.18, 35.92], [0.08, 9.78, 35.92], [2.79, 9.77, 35.92], [1.43, 2.22, 35.92], [4.27, 2.3, 35.87], [1.43, 7.26, 35.87], [4.27, 8.91, 34.7], [1.44, 3.95, 34.7], [4.27, 5.6, 33.54], [1.44, 0.64, 33.54], [5.62, 3.08, 33.49], [2.92, 3.09, 33.49], [4.28, 0.72, 33.49], [2.78, 8.04, 33.49], [0.08, 8.05, 33.49], [1.44, 5.68, 33.49], [4.27, 2.3, 32.37], [1.43, 7.26, 32.37], [2.92, 1.51, 31.25], [5.63, 1.5, 31.25], [4.26, 3.87, 31.25], [0.08, 6.47, 31.25], [2.79, 6.46, 31.25], [1.43, 8.83, 31.25], [4.27, 8.91, 31.2], [1.43, 3.95, 31.2], [4.27, 5.6, 30.03], [1.43, 0.63, 30.06], [4.27, 2.31, 28.82], [1.43, 7.24, 28.91], [5.63, 9.67, 28.82], [2.91, 9.67, 28.82], [4.27, 7.31, 28.78], [2.79, 4.78, 28.8], [0.07, 4.78, 28.8], [1.43, 2.39, 28.79], [4.27, 8.9, 27.66], [1.43, 3.96, 27.65], [2.89, 8.12, 26.56], [5.65, 8.12, 26.56], [4.27, 0.53, 26.64], [0.09, 3.25, 26.57], [2.77, 3.24, 26.57], [1.43, 5.59, 26.51], [4.27, 5.58, 26.65], [1.43, 0.64, 26.72], [1.44, 7.31, 25.55]], "largest_force_eV_per_A": 0.05}, "notes_on_the_results": {"warnings": ["K₂SO₄'s bare levels, and so the dipole, are those of its partly filled plane, and may be far from a real surface's. So may the line-up, where the crystals hardly bond.", "Ba₂MgWO₆'s bare levels, and so the dipole, are those of its partly filled plane, and may be far from a real surface's. So may the line-up, where the crystals hardly bond."]}, "run_times": ["structure search with the learned potential PET-MAD and D3 (150 atoms): 937 s on 16 vCPUs (Intel Xeon).", "r²SCAN+rVV10 potentials and edges of a bulk crystal in our DFT code, 2 runs (10 to 28 atoms): 11 to 14 s each on 16 vCPUs (AMD EPYC).", "HSE06 band edges of a bulk crystal in our DFT code (28 atoms): 6 s on 60 vCPUs (AMD EPYC).", "HSE06 band edges of a bulk crystal in our DFT code (10 atoms): 14 s on 16 vCPUs (AMD EPYC).", "r²SCAN+rVV10 relaxation of a slab in our DFT code, 5 runs (70 to 150 atoms): 41 to 1,058 s each on 16 vCPUs (AMD EPYC, Intel Xeon).", "r²SCAN+rVV10 single point of a slab in our DFT code, 5 runs (70 to 150 atoms): 20 to 99 s each on 16 vCPUs (AMD EPYC)."]}